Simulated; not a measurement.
{"formula": "Fr2LiLuI6", "space_group": "Fm-3m", "property": "effective masses", "method": {"name": "r²SCAN+rVV10 without spin–orbit coupling or phonons, as the bare bands' conductivity masses, averaged over each edge's carriers at 300 K", "program": "The DFT code and BoltzTraP2 26.3.1", "known_error": "In our tests against HSE06 with spin–orbit coupling, r²SCAN's mean masses were 8% off for the electrons of 12 semiconductors and 13% off for the holes of nine, which were mostly too light."}, "notes": ["The distance to the next band is the least at one k-point, among the states within 0.1 eV of the edge.", "Spin–orbit coupling on its heavy atoms can change the masses markedly.", "Spin–orbit coupling splits a degenerate valence top, and in our tests on nine cubic crystals made the holes' density-of-states mass 1.8 times lighter.", "The remaining notes are on the crystal's structure and ground state.", "Nearly all the compounds of Fr from which the hull is built are copies of like elements' compounds, so a missing competing phase is likelier than usual.", "The gap of a halide in r²SCAN+rVV10 is typically 25 to 35% too narrow, by our tests.", "With spin–orbit coupling a gap in r²SCAN+rVV10 is usually too narrow, so it needn't be nearer the real one than the gap without."], "values": {"electron_mass_mₑ": 1.1, "electron_density_of_states_mass_mₑ": 3.3, "effective_density_of_conduction_states_at_300_K_per_cm3": 1.5e+20, "conduction_bottom_at": "Γ", "distance_to_the_next_conduction_band_eV": 0.0, "hole_mass_mₑ": 1.2, "hole_density_of_states_mass_mₑ": 4.8, "effective_density_of_valence_states_at_300_K_per_cm3": 2.7e+20, "valence_top_at": "Γ", "distance_to_the_next_valence_band_eV": 0.0}, "structure": {"cell": {"a": 11.821}, "sites": [["Fr", "8c", 0.25, 0.25, 0.25], ["Li", "4a", 0, 0, 0], ["Lu", "4b", 0.5, 0.5, 0.5], ["I", "24e", 0.2502, 0, 0]], "relaxed_in": "r²SCAN+rVV10", "starting_structure": "a guess, made by putting other elements into another crystal's structure, with its cell estimated from like compounds, by learned potentials and a fit to DFT's volumes"}, "ground_state": {"method": "r²SCAN+rVV10", "program": "dft", "energy_above_hull_meV_per_atom": 0, "magnetic_order": "none"}, "notes_on_the_results": {"notes": ["Three bands meet at the conduction bottom, to within 5 meV.", "Three bands meet at the valence top, to within 5 meV."]}, "run_times": {"this_property": ["r²SCAN+rVV10 single point with band energies (10 atoms, 3×3×3 k-mesh, bands at 10 k-points): 39 s on 4 vCPUs (Intel Xeon).", "r²SCAN+rVV10 single point with band energies, 5 runs (10 atoms, 3×3×3 k-mesh): from 18 s (bands at 49 k-points) to 56 s (bands at 320 k-points) on 16 vCPUs, summing to 2.9 min.", "BoltzTraP2, band interpolation and Boltzmann transport (10 atoms, 10 bands, 266 irreducible k-points): 6 s on 4 vCPUs (AMD EPYC).", "Together these used 49 vCPU-minutes."]}}